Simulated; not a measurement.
{"series": "A film of wurtzite Al₀.₆₇Sc₀.₃₃N (0001), 8 cation planes thick, at the polar bulk's lattice, between Mo(110) electrodes, polarised upwards, with one N moved from the film's outermost layer into the electrode", "what_changes": "the defect's depth, from the bottom", "about": "These values are gathered from the members' own records, and the series may have further members that aren't given here. A pair of members is compared in the methods that have both. The methods disagree on it if two put it in opposite orders, each by more than any stated margin, and it's otherwise too close to tell if one is within that margin. Signs are counted likewise. A percentage is null where the mean size is within the margin. Agreement between methods doesn't show that they're right.", "quantities": [{"quantity": "the energy to make the defect, in eV", "methods_and_checks": ["Each is a shorted, periodic stack at 0 K, relaxed in r²SCAN+rVV10 in VASP from one domain, with interfaces that the learned potential PET-MAD proposed. The other methods are single points on that structure. The electrodes are strained onto the film, by amounts and in cells that can differ between members. An alloy is one ordered arrangement. A stack with an electrode of pure Fe, Co or Ni has collinear spin, and any other has no spin, even if it's magnetic. A defect can trade electrons with the electrodes, and a charged one is then a sheet of charge, which can cost more than a dilute one would. These energies have no measured values to be checked against. Faces of nearly the same energy can have very different barriers, and the search can miss a lower one. Between HfO₂, Hf₀.₅Zr₀.₅O₂ and ZrO₂ on one electrode, beyond the usual shift between those films, 30% of the barriers differed by over 0.25 eV (14% of their mean), and the worst by 2.5 eV, which can reverse the change on switching. So such a difference may come from the face that was found, and not from the film or electrode."], "members": [{"member": "at the bottom face", "note": "There is one in 83 Å², and the emptied site is -0.7 Å above the bottom cation plane and the atom is -3.6 Å above the bottom cation plane. It has doubts on a distorted electrode.", "r²SCAN+rVV10": 1.6, "PBEsol": 1.16, "LDA": 1.09, "RPBE": 1.54}, {"member": "at the top face", "note": "There is one in 83 Å², and the emptied site is 16.9 Å above the bottom cation plane and the atom is 20.9 Å above the bottom cation plane.", "r²SCAN+rVV10": 2.12, "PBEsol": 1.52, "LDA": 1.49, "RPBE": 1.87}], "agreement": {"margin": 0.05, "all methods": {"on_each_member's_sign": {"agree": 2, "disagree": 0}, "on_each_pair's_order": {"agree": 1, "disagree": 0}}, "PBEsol against r²SCAN+rVV10": {"on_each_member's_sign": {"agree": 2, "disagree": 0}, "on_each_pair's_order": {"agree": 1, "disagree": 0}, "mean_difference": -0.52, "mean_absolute_difference_as_percent_of_the_mean_size": 28.0, "mean_absolute_difference_in_changes_between_members_as_percent_of_their_mean_size": 30.8}, "LDA against r²SCAN+rVV10": {"on_each_member's_sign": {"agree": 2, "disagree": 0}, "on_each_pair's_order": {"agree": 1, "disagree": 0}, "mean_difference": -0.57, "mean_absolute_difference_as_percent_of_the_mean_size": 30.6, "mean_absolute_difference_in_changes_between_members_as_percent_of_their_mean_size": 23.1}, "RPBE against r²SCAN+rVV10": {"on_each_member's_sign": {"agree": 2, "disagree": 0}, "on_each_pair's_order": {"agree": 1, "disagree": 0}, "mean_difference": -0.155, "mean_absolute_difference_as_percent_of_the_mean_size": 8.3, "mean_absolute_difference_in_changes_between_members_as_percent_of_their_mean_size": 36.5}}}]}